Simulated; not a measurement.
{"material": "F-43m AlP(100) on P4₂/mmc PtS(101)", "family": "junctions of semiconductors and insulators", "design": {"substrate": "PtS", "film": "AlP", "fit": 1}, "method": "One abrupt interface between two stoichiometric slabs in vacuum, at 0 K, with the film strained to the substrate. Indices are on the axes of each space group's standard setting. Each crystal was relaxed beforehand in r²SCAN+rVV10 in VASP. The learned potential PET-MAD ranked its faces and endings, and with D3 chose the arrangement, and but for magnetic metals and some other magnets set the film's thinning and inner displacements and each slab's far face, which DFT holds as they are. r²SCAN+rVV10 in our DFT code (PAW, 480 eV, dipole correction) relaxed up to 6 Å on each side of the interface, and the same atoms of each slab alone, for up to three pairs of endings. The values are those of the pair with the highest work of separation less the cost of its two cuts, which is the potential's less what the bare slabs gain in DFT. Band edges are those of the unstrained bulk crystals in HSE06, plus any spin–orbit shift from r²SCAN in VASP, lined up by the atoms' potentials in each slab's middle, and followed to the interface along any field there.", "check_against_measurements": {"summary": "The valence offsets were compared with published measurements on 103 pairs, whatever face was measured, and the conduction offsets on 40, many of them derived from measured gaps. They were 0.91 and 0.93 eV off (root mean square). Half of the valence offsets were within 0.38 eV, but 19 missed by over 1 eV, and the worst by 3.9 eV. Sorted afterwards, those with a face that is said to be made neutral by a partly filled plane, or with a warning of a field, did no better than predicting no change, and those with a gap of over 6 eV were about 1.2 eV off. The work and the dipole are unchecked. About a fifth of the library was added after this comparison: most of its magnets, ordered alloys and semimetals, every crystal of over 24 atoms, and those with Pr, Nd or a noble gas.", "properties": {"valence offset": {"bar": "missed, with a mean error in a change of 0.92 eV, against a bar of 0.35 and 1.76 for predicting no change", "least_change_taken_as_resolved": "0.95 eV"}, "conduction offset": {"bar": "missed, with a mean error in a change of 0.70 eV, against a bar of 0.35 and 1.42 for predicting no change", "least_change_taken_as_resolved": "0.95 eV"}}}, "known_limit": "Our DFT code often warns that a k-mesh, which is shifted off Γ, lacks the crystal's symmetry. For 107 bulk crystals with that warning, the HSE06 gaps were within 0.1 eV of VASP's. Its effect on the slabs is untested.", "warnings": ["Nothing tests how far the two crystals would react in time, or whether this interface could be grown. Other faces, endings or oxygen contents can give very different values."], "caution": "Some of these results are doubtful; see the notes after them.", "substrate": {"formula": "PtS", "space_group": "P4_2/mmc", "lattice_lengths_A": [3.476, 3.476, 6.121], "face": "(101)", "cells_in_the_ending": 1, "outer_planes_before_relaxing": "S, Pt₂ at 0.8 Å, S at 1.5 Å", "on_the_relaxed_bare_face": "each element's outermost atom lies at a depth of 0.0 Å for S and 0.8 Å for Pt", "hse06_gap_eV": 1.57, "r2scan_rvv10_gap_without_spin_orbit_coupling_eV": 0.8, "spin_orbit_coupling_included": true, "bare_ionisation_energy_eV": 6.04, "bare_electron_affinity_eV": 4.48}, "film": {"formula": "AlP", "space_group": "F-43m", "lattice_lengths_A": [5.464, 5.464, 5.464], "face": "(100)", "cells_in_the_ending": 2, "outer_planes_before_relaxing": "P, Al₂ at 1.4 Å, P₂ at 2.7 Å", "on_the_relaxed_bare_face": "each element's outermost atom lies at a depth of 0.0 Å for P and 1.7 Å for Al", "note": "The lattice lengths are the unstrained crystal's, and the bare levels the strained film's.", "hse06_gap_eV": 2.27, "r2scan_rvv10_gap_without_spin_orbit_coupling_eV": 1.86, "spin_orbit_coupling_included": false, "bare_ionisation_energy_eV": 7.4, "bare_electron_affinity_eV": 5.13}, "fit": "8 cells of AlP(100) on 5 of PtS(101), with [011] along [1-1-1], in 122.4 Å² and 272 atoms; the film is strained by +1.9% and +0.6% in the plane and −1.2% along its normal", "values": {"valence_offset_eV": -1.04, "conduction_offset_eV": -0.34, "work_of_separation_J_per_m2": 1.89, "shortest_distance_across_A": 2.09, "interface_dipole_eV": 0.31, "alignment": "staggered (type II), with the lower conduction edge in AlP and the higher valence edge in PtS"}, "standard_errors": {}, "definitions": {"valence_offset_eV": "The film's valence edge less the substrate's.", "conduction_offset_eV": "The film's conduction edge less the substrate's.", "work_of_separation_J_per_m2": "The energy to part the interface into two relaxed slabs, with the film still strained.", "shortest_distance_across_A": "The shortest distance between an atom of the substrate and one of the film.", "interface_dipole_eV": "How far joining raises the film's levels against the substrate's, from where a common vacuum level puts them."}, "search": ["the learned potential PET-MAD, with D3's dispersion, relaxed 32 placings of 2 pairs of endings, and has a work of separation of 1.99 J/m² for this one", "PtS ends, before relaxing and in one cell of its face, in S, Pt₂ at 0.8 Å, S at 1.5 Å", "AlP(100) is made neutral by a partly filled outer plane, and ends, before relaxing and in 2 cells of its face, in P, Al₂ at 1.4 Å, P₂ at 2.7 Å"], "other_endings": ["in the same DFT with AlP ending in Al, P₂ at 1.4 Å, Al₂ at 2.7 Å, which ranks 0.36 J/m² behind: valence offset −0.42 eV, conduction offset +0.28 eV, dipole −0.25 eV and work of separation 1.23 J/m², with a bare ionisation energy of 6.21 eV for AlP and P–S nearest across (its joined cell's furthest atom, of Al, moved 2.01 Å; less sure, for a rearranged joined cell and a rearranged bare slab)"], "bonding": "shortest distance across 2.09 Å (P–S, the film's atom first); contacts within 1.17 times their covalent radii and 0.7 Å of both atoms' shortest: P–S 0.8 per nm² at 2.09 Å, P–Pt 4.9 per nm² at 2.23–2.43 Å, Al–S 3.3 per nm² at 2.29–2.48 Å, Al–Pt 4.9 per nm² at 2.39–2.95 Å", "structure": {"cell_A": [[3.476, 7.04, 0.0], [-13.906, 7.04, 0.0], [0.0, 0.0, 56.0]], "symbols": "S Pt Pt S S Pt Pt S S Pt Pt S S Pt Pt S S Pt Pt S S Pt Pt S S Pt Pt S S Pt Pt S S Pt Pt S S Pt Pt S S Pt Pt S S Pt Pt S S Pt Pt S S Pt Pt S S Pt Pt S S Pt Pt S S Pt Pt S S Pt Pt S S Pt Pt S S Pt Pt S S Pt Pt S S Pt Pt S S Pt Pt S S Pt Pt S S Pt Pt S S Pt Pt S S Pt Pt S S Pt Pt S S Pt Pt S S Pt Pt S S Pt Pt S S Pt Pt S S Pt Pt S S Pt Pt S S Pt Pt S S Pt Pt S S Pt Pt S S Pt Pt S S Pt Pt S S Pt Pt S P Al Al P P Al Al P P Al Al P P Al Al P P Al Al P P Al Al P P Al Al P P Al Al P P Al Al P P Al Al P P Al Al P P Al Al P P Al Al P P Al Al P P Al Al P P Al Al P P Al Al P P Al Al P P Al Al P P Al Al P P Al Al P P Al Al P P Al Al P P Al Al P P Al Al P P Al Al P P Al Al P P Al Al P", "substrate_atoms": 160, "positions_from_the_learned_potential_A": [[-10.43, 10.49, 6.85], [-8.69, 9.18, 7.64], [-10.43, 12.59, 7.66], [-10.43, 7.8, 8.31], [-10.43, 12.16, 9.86], [-8.69, 10.82, 10.58], [-10.43, 7.31, 10.58], [-10.43, 9.49, 11.34], [-10.43, 13.87, 12.84], [-8.69, 12.53, 13.6], [-10.43, 9.01, 13.6], [-10.43, 11.2, 14.36], [-10.43, 8.54, 15.87], [-8.69, 7.21, 16.62], [-10.43, 10.73, 16.62], [-10.43, 12.92, 17.38], [-10.43, 10.26, 18.89], [-8.69, 8.93, 19.65], [-10.43, 12.45, 19.65], [-10.43, 7.6, 20.4], [-10.43, 11.98, 21.91], [-8.69, 10.65, 22.67], [-10.43, 7.13, 22.67], [-10.43, 9.31, 23.43], [-10.42, 13.69, 24.95], [-8.71, 12.34, 25.75], [-10.42, 8.8, 25.67], [-10.48, 10.97, 26.47], [-10.45, 8.21, 27.89], [-8.67, 7.05, 28.83], [-10.62, 10.29, 28.79], [-10.42, 12.51, 29.2], [-6.95, 10.49, 6.85], [-5.22, 9.18, 7.64], [-10.43, 5.55, 7.66], [-6.95, 7.8, 8.31], [-6.95, 12.16, 9.86], [-5.21, 10.82, 10.58], [-6.95, 7.31, 10.58], [-6.95, 9.49, 11.34], [-10.43, 6.83, 12.84], [-8.69, 5.5, 13.6], [-6.95, 9.01, 13.6], [-6.95, 11.2, 14.36], [-6.95, 8.54, 15.87], [-5.21, 7.21, 16.62], [-6.95, 10.73, 16.62], [-10.43, 5.88, 17.38], [-6.95, 10.26, 18.89], [-5.21, 8.93, 19.65], [-10.43, 5.41, 19.65], [-6.95, 7.6, 20.4], [-6.95, 11.98, 21.91], [-5.21, 10.65, 22.67], [-6.95, 7.13, 22.67], [-6.95, 9.31, 23.43], [-10.45, 6.61, 24.93], [-8.69, 5.31, 25.69], [-6.97, 8.85, 25.71], [-6.96, 11.03, 26.52], [-6.94, 8.33, 27.98], [-5.24, 6.98, 28.79], [-6.73, 10.45, 28.92], [-10.44, 5.66, 29.53], [-3.48, 10.49, 6.85], [-1.74, 9.18, 7.64], [-6.95, 5.55, 7.66], [-3.48, 7.8, 8.31], [-6.95, 5.12, 9.86], [-5.21, 3.78, 10.58], [-3.48, 7.31, 10.58], [-3.47, 9.49, 11.34], [-6.95, 6.83, 12.84], [-5.21, 5.5, 13.6], [-3.48, 9.01, 13.6], [-6.95, 4.16, 14.36], [-3.48, 8.54, 15.87], [-1.74, 7.21, 16.62], [-6.95, 3.69, 16.62], [-6.95, 5.88, 17.38], [-3.48, 10.26, 18.89], [-1.74, 8.93, 19.65], [-6.95, 5.41, 19.65], [-3.48, 7.6, 20.4], [-6.95, 4.94, 21.91], [-5.21, 3.61, 22.67], [-3.48, 7.13, 22.67], [-3.48, 9.31, 23.43], [-6.97, 6.66, 24.93], [-5.2, 5.34, 25.64], [-3.49, 8.83, 25.66], [-6.9, 4.0, 26.36], [-3.55, 8.34, 27.92], [-1.82, 6.99, 28.63], [-3.56, 10.51, 28.65], [-6.95, 5.64, 29.55], [-0.0, 3.45, 6.85], [-12.17, 9.18, 7.64], [0.0, 5.55, 7.66], [0.0, 0.76, 8.31], [0.0, 5.12, 9.86], [1.74, 3.78, 10.58], [0.0, 0.27, 10.58], [0.0, 2.45, 11.34], [-0.0, 6.83, 12.84], [1.74, 5.5, 13.6], [0.0, 1.98, 13.6], [-0.0, 4.16, 14.36], [-0.0, 1.5, 15.87], [-12.17, 7.21, 16.62], [0.0, 3.69, 16.62], [-0.0, 5.88, 17.38], [0.0, 3.22, 18.89], [-12.17, 8.93, 19.65], [0.0, 5.41, 19.65], [-0.0, 0.56, 20.4], [-0.0, 4.94, 21.91], [1.74, 3.61, 22.67], [-0.0, 0.09, 22.67], [0.0, 2.28, 23.43], [-0.01, 6.64, 24.92], [1.73, 5.34, 25.72], [0.04, 1.84, 25.69], [-0.0, 4.0, 26.45], [0.05, 1.23, 27.91], [-12.17, 6.83, 28.51], [0.47, 2.77, 29.8], [-0.15, 5.54, 29.24], [-3.48, 3.45, 6.85], [-1.74, 2.14, 7.64], [-3.47, 5.55, 7.66], [0.0, 7.8, 8.31], [-3.47, 5.12, 9.86], [-1.74, 3.78, 10.58], [0.0, 7.31, 10.58], [-3.47, 2.45, 11.34], [-3.48, 6.83, 12.84], [-1.74, 5.5, 13.6], [-3.48, 1.98, 13.6], [-3.48, 4.16, 14.36], [0.0, 8.54, 15.87], [1.74, 7.21, 16.62], [-3.48, 3.69, 16.62], [-3.48, 5.88, 17.38], [-3.48, 3.22, 18.89], [-1.74, 1.89, 19.65], [-3.48, 5.41, 19.65], [0.0, 7.6, 20.4], [-3.48, 4.94, 21.91], [-1.74, 3.61, 22.67], [-0.0, 7.13, 22.67], [-3.48, 2.28, 23.43], [-3.46, 6.65, 24.92], [-1.73, 5.29, 25.64], [-3.51, 1.79, 25.67], [-3.49, 3.98, 26.42], [-0.04, 8.27, 27.91], [1.68, 6.84, 28.46], [-3.46, 3.38, 28.78], [-3.53, 5.6, 29.45], [-12.35, 7.04, 49.15], [1.11, 4.65, 47.46], [0.27, 0.67, 47.46], [0.69, 2.66, 46.22], [2.43, 6.18, 46.21], [-11.46, 8.85, 44.85], [-9.75, 12.31, 44.85], [-12.35, 7.06, 43.53], [-1.92, 1.78, 43.49], [-10.61, 6.18, 42.16], [-0.18, 0.9, 42.16], [0.69, 2.66, 40.82], [2.43, 6.18, 40.82], [0.69, 7.06, 39.46], [-9.74, 12.34, 39.46], [-12.35, 7.06, 38.12], [-1.92, 1.78, 38.12], [-10.61, 6.18, 36.76], [-0.18, 0.9, 36.76], [0.64, 2.67, 35.45], [2.47, 6.14, 35.4], [-11.53, 8.8, 34.17], [-9.71, 12.27, 34.01], [-12.39, 7.09, 32.78], [-2.06, 1.75, 32.82], [1.27, 4.33, 31.49], [-0.12, 1.24, 31.53], [2.3, 6.37, 30.69], [-5.4, 3.52, 49.15], [-5.84, 8.17, 47.46], [-6.68, 4.19, 47.46], [-6.26, 6.18, 46.22], [-4.53, 9.7, 46.21], [-4.51, 5.33, 44.85], [-2.8, 8.79, 44.85], [-5.39, 3.54, 43.53], [-8.87, 5.3, 43.49], [-3.65, 2.66, 42.16], [-7.13, 4.42, 42.16], [-6.26, 6.18, 40.82], [-4.52, 9.7, 40.82], [-6.26, 10.58, 39.46], [-2.79, 8.82, 39.46], [-5.39, 3.54, 38.12], [-8.87, 5.3, 38.12], [-3.65, 2.66, 36.76], [-7.13, 4.42, 36.76], [-6.22, 6.18, 35.4], [-4.51, 9.71, 35.34], [-4.46, 5.37, 34.01], [-2.73, 8.85, 33.99], [-5.37, 3.63, 32.61], [-8.98, 5.54, 32.8], [-5.09, 7.88, 31.26], [-7.3, 4.55, 31.56], [-4.91, 9.97, 30.39], [-0.19, 5.28, 49.15], [-4.1, 2.89, 47.46], [-1.47, 5.95, 47.46], [-1.05, 7.94, 46.22], [-2.79, 4.42, 46.21], [0.7, 7.09, 44.85], [-1.06, 3.51, 44.85], [-0.18, 5.3, 43.53], [-3.65, 7.06, 43.49], [1.56, 4.42, 42.16], [-1.92, 6.18, 42.16], [-1.05, 7.94, 40.82], [-2.79, 4.42, 40.82], [-4.52, 5.3, 39.46], [-1.05, 3.54, 39.46], [-0.18, 5.3, 38.12], [-3.65, 7.06, 38.12], [1.56, 4.42, 36.76], [-1.92, 6.18, 36.76], [-1.08, 7.96, 35.44], [-2.84, 4.44, 35.46], [0.66, 7.02, 34.17], [-1.15, 3.52, 34.14], [-0.28, 5.31, 32.9], [-3.39, 7.01, 32.58], [-3.54, 2.84, 31.29], [-1.77, 5.83, 31.13], [-1.61, 3.59, 30.14], [-7.14, 8.8, 49.15], [-11.06, 6.41, 47.46], [-8.42, 9.47, 47.46], [-8.0, 11.46, 46.22], [-9.74, 7.94, 46.21], [-6.25, 10.61, 44.85], [-8.02, 7.03, 44.85], [-7.13, 8.82, 43.53], [-10.61, 10.58, 43.49], [-5.39, 7.94, 42.16], [-8.87, 9.7, 42.16], [-8.0, 11.46, 40.82], [-9.74, 7.94, 40.82], [-11.48, 8.82, 39.46], [-8.0, 7.06, 39.46], [-7.13, 8.82, 38.12], [-10.61, 10.58, 38.12], [-5.39, 7.94, 36.76], [-8.87, 9.7, 36.76], [-7.98, 11.42, 35.37], [-9.73, 7.97, 35.45], [-6.25, 10.6, 33.97], [-7.96, 7.13, 34.15], [-6.93, 8.65, 32.64], [-10.77, 10.5, 32.7], [-10.48, 6.89, 31.47], [-7.93, 9.22, 30.6], [-10.2, 9.32, 30.9]], "relaxed_positions_A": [[-10.43, 10.49, 6.85], [-8.69, 9.18, 7.64], [-10.43, 12.59, 7.66], [-10.43, 7.8, 8.31], [-10.43, 12.16, 9.86], [-8.69, 10.82, 10.58], [-10.43, 7.31, 10.58], [-10.43, 9.49, 11.34], [-10.43, 13.87, 12.84], [-8.69, 12.53, 13.6], [-10.43, 9.01, 13.6], [-10.43, 11.2, 14.36], [-10.43, 8.54, 15.87], [-8.69, 7.21, 16.62], [-10.43, 10.73, 16.62], [-10.43, 12.92, 17.38], [-10.43, 10.26, 18.89], [-8.69, 8.93, 19.65], [-10.43, 12.45, 19.65], [-10.43, 7.6, 20.4], [-10.43, 11.98, 21.91], [-8.69, 10.65, 22.67], [-10.43, 7.13, 22.67], [-10.43, 9.31, 23.43], [-10.45, 13.66, 24.95], [-8.72, 12.34, 25.76], [-10.45, 8.81, 25.68], [-10.47, 10.99, 26.56], [-10.52, 8.16, 27.85], [-8.68, 6.97, 28.67], [-10.47, 10.19, 28.87], [-9.73, 12.14, 29.82], [-6.95, 10.49, 6.85], [-5.22, 9.18, 7.64], [-10.43, 5.55, 7.66], [-6.95, 7.8, 8.31], [-6.95, 12.16, 9.86], [-5.21, 10.82, 10.58], [-6.95, 7.31, 10.58], [-6.95, 9.49, 11.34], [-10.43, 6.83, 12.84], [-8.69, 5.5, 13.6], [-6.95, 9.01, 13.6], [-6.95, 11.2, 14.36], [-6.95, 8.54, 15.87], [-5.21, 7.21, 16.62], [-6.95, 10.73, 16.62], [-10.43, 5.88, 17.38], [-6.95, 10.26, 18.89], [-5.21, 8.93, 19.65], [-10.43, 5.41, 19.65], [-6.95, 7.6, 20.4], [-6.95, 11.98, 21.91], [-5.21, 10.65, 22.67], [-6.95, 7.13, 22.67], [-6.95, 9.31, 23.43], [-10.47, 6.62, 24.93], [-8.7, 5.34, 25.69], [-6.94, 8.86, 25.71], [-6.94, 11.04, 26.52], [-6.96, 8.35, 27.97], [-5.27, 6.98, 28.8], [-6.64, 10.44, 28.95], [-10.34, 5.64, 29.53], [-3.48, 10.49, 6.85], [-1.74, 9.18, 7.64], [-6.95, 5.55, 7.66], [-3.48, 7.8, 8.31], [-6.95, 5.12, 9.86], [-5.21, 3.78, 10.58], [-3.48, 7.31, 10.58], [-3.47, 9.49, 11.34], [-6.95, 6.83, 12.84], [-5.21, 5.5, 13.6], [-3.48, 9.01, 13.6], [-6.95, 4.16, 14.36], [-3.48, 8.54, 15.87], [-1.74, 7.21, 16.62], [-6.95, 3.69, 16.62], [-6.95, 5.88, 17.38], [-3.48, 10.26, 18.89], [-1.74, 8.93, 19.65], [-6.95, 5.41, 19.65], [-3.48, 7.6, 20.4], [-6.95, 4.94, 21.91], [-5.21, 3.61, 22.67], [-3.48, 7.13, 22.67], [-3.48, 9.31, 23.43], [-6.98, 6.68, 24.92], [-5.22, 5.32, 25.57], [-3.54, 8.83, 25.65], [-6.93, 4.01, 26.35], [-3.57, 8.31, 27.87], [-1.92, 6.91, 28.52], [-3.41, 10.46, 28.68], [-6.95, 5.61, 29.54], [-0.0, 3.45, 6.85], [-12.17, 9.18, 7.64], [0.0, 5.55, 7.66], [0.0, 0.76, 8.31], [0.0, 5.12, 9.86], [1.74, 3.78, 10.58], [0.0, 0.27, 10.58], [0.0, 2.45, 11.34], [0.0, 6.83, 12.84], [1.74, 5.5, 13.6], [0.0, 1.98, 13.6], [0.0, 4.16, 14.36], [0.0, 1.5, 15.87], [-12.17, 7.21, 16.62], [0.0, 3.69, 16.62], [0.0, 5.88, 17.38], [0.0, 3.22, 18.89], [-12.17, 8.93, 19.65], [0.0, 5.41, 19.65], [0.0, 0.56, 20.4], [0.0, 4.94, 21.91], [1.74, 3.61, 22.67], [0.0, 0.09, 22.67], [0.0, 2.28, 23.43], [-0.01, 6.62, 24.93], [1.7, 5.27, 25.71], [0.01, 1.78, 25.73], [-0.03, 3.96, 26.54], [0.0, 1.05, 27.94], [-12.14, 6.69, 28.55], [0.28, 2.65, 29.78], [-0.19, 5.76, 29.46], [-3.48, 3.45, 6.85], [-1.74, 2.14, 7.64], [-3.47, 5.55, 7.66], [0.0, 7.8, 8.31], [-3.47, 5.12, 9.86], [-1.74, 3.78, 10.58], [0.0, 7.31, 10.58], [-3.47, 2.45, 11.34], [-3.48, 6.83, 12.84], [-1.74, 5.5, 13.6], [-3.48, 1.98, 13.6], [-3.48, 4.16, 14.36], [0.0, 8.54, 15.87], [1.74, 7.21, 16.62], [-3.48, 3.69, 16.62], [-3.48, 5.88, 17.38], [-3.48, 3.22, 18.89], [-1.74, 1.89, 19.65], [-3.48, 5.41, 19.65], [0.0, 7.6, 20.4], [-3.48, 4.94, 21.91], [-1.74, 3.61, 22.67], [0.0, 7.13, 22.67], [-3.48, 2.28, 23.43], [-3.46, 6.64, 24.91], [-1.74, 5.27, 25.64], [-3.58, 1.81, 25.67], [-3.53, 4.0, 26.41], [-0.24, 8.35, 27.88], [1.51, 7.13, 28.83], [-3.86, 3.37, 28.89], [-3.6, 5.59, 29.54], [-12.35, 6.98, 49.2], [1.11, 4.58, 47.51], [0.28, 0.61, 47.51], [0.69, 2.59, 46.27], [2.43, 6.12, 46.27], [-11.46, 8.79, 44.9], [-9.75, 12.25, 44.9], [-12.34, 6.99, 43.59], [-1.91, 1.72, 43.55], [-10.61, 6.12, 42.22], [-0.18, 0.84, 42.22], [0.69, 2.6, 40.87], [2.43, 6.12, 40.87], [0.69, 7.0, 39.52], [-9.74, 12.28, 39.52], [-12.34, 7.0, 38.17], [-1.91, 1.72, 38.17], [-10.61, 6.12, 36.82], [-0.18, 0.84, 36.82], [0.64, 2.6, 35.5], [2.48, 6.06, 35.46], [-11.55, 8.71, 34.2], [-9.73, 12.19, 34.01], [-12.43, 7.04, 32.8], [-2.11, 1.62, 32.84], [1.21, 4.2, 31.43], [-0.24, 1.05, 31.5], [2.47, 6.07, 30.53], [-5.4, 3.46, 49.2], [-5.84, 8.1, 47.51], [-6.68, 4.13, 47.51], [-6.26, 6.11, 46.27], [-4.53, 9.64, 46.27], [-4.51, 5.27, 44.9], [-2.8, 8.73, 44.9], [-5.39, 3.47, 43.59], [-8.87, 5.24, 43.55], [-3.65, 2.6, 42.22], [-7.13, 4.36, 42.22], [-6.26, 6.12, 40.87], [-4.52, 9.64, 40.87], [-6.26, 10.52, 39.52], [-2.78, 8.76, 39.52], [-5.39, 3.48, 38.17], [-8.87, 5.24, 38.17], [-3.65, 2.6, 36.82], [-7.13, 4.36, 36.82], [-6.22, 6.13, 35.45], [-4.5, 9.65, 35.42], [-4.44, 5.32, 34.07], [-2.72, 8.8, 34.05], [-5.36, 3.6, 32.7], [-8.96, 5.49, 32.84], [-5.04, 7.82, 31.25], [-7.24, 4.53, 31.6], [-4.78, 9.92, 30.38], [-0.18, 5.22, 49.2], [-4.1, 2.82, 47.51], [-1.46, 5.89, 47.51], [-1.04, 7.87, 46.27], [-2.79, 4.36, 46.27], [0.71, 7.03, 44.9], [-1.06, 3.45, 44.9], [-0.18, 5.23, 43.59], [-3.65, 7.0, 43.55], [1.56, 4.36, 42.22], [-1.91, 6.12, 42.22], [-1.04, 7.88, 40.87], [-2.78, 4.36, 40.87], [-4.52, 5.24, 39.52], [-1.04, 3.48, 39.52], [-0.18, 5.24, 38.17], [-3.65, 7.0, 38.17], [1.56, 4.36, 36.82], [-1.91, 6.12, 36.82], [-1.07, 7.89, 35.49], [-2.83, 4.37, 35.51], [0.66, 6.9, 34.2], [-1.17, 3.39, 34.15], [-0.27, 5.16, 32.95], [-3.38, 6.96, 32.64], [-3.61, 2.71, 31.31], [-1.79, 5.73, 31.22], [-1.79, 3.55, 30.15], [-7.14, 8.74, 49.2], [-11.05, 6.34, 47.51], [-8.42, 9.41, 47.51], [-8.0, 11.39, 46.27], [-9.74, 7.88, 46.27], [-6.25, 10.55, 44.9], [-8.01, 6.97, 44.9], [-7.13, 8.75, 43.59], [-10.6, 10.52, 43.55], [-5.39, 7.88, 42.22], [-8.87, 9.64, 42.22], [-8.0, 11.4, 40.87], [-9.74, 7.88, 40.87], [-11.47, 8.76, 39.52], [-8.0, 7.0, 39.52], [-7.13, 8.76, 38.17], [-10.61, 10.52, 38.17], [-5.39, 7.88, 36.82], [-8.87, 9.64, 36.82], [-7.98, 11.36, 35.41], [-9.74, 7.91, 35.5], [-6.21, 10.56, 34.03], [-7.95, 7.11, 34.16], [-6.86, 8.64, 32.66], [-10.82, 10.4, 32.7], [-10.51, 6.77, 31.51], [-7.9, 9.47, 30.72], [-10.16, 9.17, 30.96]], "largest_force_eV_per_A": 0.036}, "notes_on_the_results": {"warnings": ["Alone, the slab of AlP has states deep in its gap, as a face that isn't fully reconstructed does. Its bare levels, the dipole and the work may therefore be far from a real surface's, and so may the line-up where the crystals hardly bond.", "The joined cell has rearranged, moving an atom of Pt in PtS by 1.4 Å and an atom of P in AlP by 1.6 Å, and another search could end elsewhere.", "The crystals have begun to react or mix, and the values include that. These atoms have lost at least half of their shortest bonds to their own crystal, and are bonded to the other: 1 Pt of PtS (from S to P)."]}, "run_times": ["structure search with the learned potential PET-MAD and D3 (272 atoms): 699 s on 16 vCPUs (AMD EPYC).", "r²SCAN+rVV10 potentials and edges of a bulk crystal in our DFT code, 2 runs (2 to 4 atoms): 8 to 12 s each on 16 vCPUs (AMD EPYC, Intel Xeon).", "HSE06 band edges of a bulk crystal in our DFT code, 2 runs (2 to 4 atoms): 4 to 8 s each on 16 vCPUs (AMD EPYC, Intel Xeon).", "r²SCAN+rVV10 relaxation of a slab in our DFT code, 6 runs (112 to 272 atoms): 49 to 3,838 s each on 16 vCPUs (AMD EPYC, Intel Xeon).", "r²SCAN+rVV10 single point of a slab in our DFT code, 2 runs (272 atoms): 293 to 329 s each on 60 vCPUs (AMD EPYC, Intel Xeon).", "r²SCAN+rVV10 single point of a slab in our DFT code, 3 runs (112 to 160 atoms): 38 to 202 s each on 16 vCPUs (AMD EPYC, Intel Xeon)."]}